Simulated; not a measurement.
{"series": "Core-level shifts of the host's atoms around a guest on a site of Zr next to N on a site of O in monoclinic ZrO₂", "what_changes": "the guest and the charge, and with them at times the shape or the kind of site", "about": "These values are gathered from the members' own records, and the series may have further members that aren't given here. A pair of members is compared in the methods that have both. The methods disagree on it if two put it in opposite orders, each by more than any stated margin, and it's otherwise too close to tell if one is within that margin. Signs are counted likewise. A percentage is null where the mean size is within the margin. Agreement between methods doesn't show that they're right.", "quantities": [{"quantity": "the Zr 3d shift of the defect's own Zr, or else of the one whose bonds it changes most, or if our count of bonds finds none, of the one within 5.5 Å that has the largest initial-state shift, against its own site in the perfect crystal (or, if it's on none, the mean of the sites), in eV", "methods_and_checks": ["Each is a ΔSCF shift in VASP, with a whole core hole, on r²SCAN's structure in a cell of 144 sites, and is positive for a higher binding energy. A small v is a vacancy. This method missed its lab check: r²SCAN's shifts of hosts' atoms were a mean 56% off those measured for the same bonds at surfaces, at interfaces and in films, mostly too large at charged defects and too small at neutral ones, and its shifts of guests were 89% off. That of Si–H in silicon had the wrong sign, and no metal's line was checked."], "members": [{"member": "Al_Zr–N_O(+2)", "note": "The Zr is on or near a site of its own, 2.2 Å from the nearest part of the defect, and has 6 O at 2.03 to 2.25 Å and 1 N at 2.45 Å. The empty site of O is of kind 2 of 2, which has 3 Zr at 2.05 to 2.16 Å in the perfect crystal.", "r²SCAN": 0.28, "HSE06": 0.33, "PBEsol": 0.25}, {"member": "Ga_Zr–N_O(+2)", "note": "The Zr is on or near a site of its own, 2.2 Å from the nearest part of the defect, and has 6 O at 2.03 to 2.25 Å and 1 N at 2.43 Å. The empty site of O is of kind 2 of 2, which has 3 Zr at 2.05 to 2.16 Å in the perfect crystal.", "r²SCAN": 0.3, "HSE06": 0.35, "PBEsol": 0.28}, {"member": "Ge_Zr–N_O(+1)", "note": "The Zr is on or near a site of its own, 2.3 Å from the nearest part of the defect, and has 6 O at 2.03 to 2.30 Å and 1 N at 2.26 Å. The empty site of O is of kind 2 of 2, which has 3 Zr at 2.05 to 2.16 Å in the perfect crystal.", "r²SCAN": 0.1, "HSE06": 0.11, "PBEsol": 0.11}, {"member": "Ge_Zr–N_O(+3)", "note": "The Zr is on or near a site of its own, 2.3 Å from the nearest part of the defect, and has 6 O at 2.03 to 2.25 Å and 1 N at 2.50 Å. The empty site of O is of kind 2 of 2, which has 3 Zr at 2.05 to 2.16 Å in the perfect crystal.", "r²SCAN": 0.56, "HSE06": 0.62, "PBEsol": 0.53}, {"member": "Ge_Zr–N_O(-1)", "note": "The Zr is on or near a site of its own, 2.3 Å from the nearest part of the defect, and has 6 O at 2.06 to 2.28 Å and 1 N at 2.26 Å. The site of O that holds N is of kind 1 of 2, which has 4 Zr at 2.15 to 2.27 Å in the perfect crystal.", "r²SCAN": -0.61, "HSE06": -0.65, "PBEsol": -0.58}, {"member": "La_Zr–N_O(0)", "note": "The Zr is on or near a site of its own, 2.1 Å from the nearest part of the defect, and has 6 O at 2.02 to 2.35 Å and 1 N at 2.11 Å. The site of O that holds N is of kind 1 of 2, which has 4 Zr at 2.15 to 2.27 Å in the perfect crystal. Another Zr's initial-state shift in r²SCAN is the other way, +0.39 eV against this one's -0.30.", "r²SCAN": -0.37, "HSE06": -0.37, "PBEsol": -0.34}], "agreement": {"margin": 0.1, "all methods": {"on_each_member's_sign": {"agree": 5, "disagree": 0, "too_close_to_tell": 1}, "on_each_pair's_order": {"agree": 14, "disagree": 0, "too_close_to_tell": 1}}, "HSE06 against r²SCAN": {"on_each_member's_sign": {"agree": 5, "disagree": 0, "too_close_to_tell": 1}, "on_each_pair's_order": {"agree": 14, "disagree": 0, "too_close_to_tell": 1}, "mean_difference": 0.0217, "mean_absolute_difference_as_percent_of_the_mean_size": 9.5, "mean_absolute_difference_in_changes_between_members_as_percent_of_their_mean_size": 8.6}, "PBEsol against r²SCAN": {"on_each_member's_sign": {"agree": 5, "disagree": 0, "too_close_to_tell": 1}, "on_each_pair's_order": {"agree": 14, "disagree": 0, "too_close_to_tell": 1}, "mean_difference": -0.00167, "mean_absolute_difference_as_percent_of_the_mean_size": 6.8, "mean_absolute_difference_in_changes_between_members_as_percent_of_their_mean_size": 6.3}}}, {"quantity": "the O 1s shift of any O that is bonded to H, or else of the defect's own O, or else of the one whose bonds it changes most, or if our count of bonds finds none, of the one within 5.5 Å that has the largest initial-state shift, against its own site in the perfect crystal (or, if it's on none, the mean of the sites), in eV", "methods_and_checks": ["Each is a ΔSCF shift in VASP, with a whole core hole, on r²SCAN's structure in a cell of 144 sites, and is positive for a higher binding energy. A small v is a vacancy. This method missed its lab check: r²SCAN's shifts of hosts' atoms were a mean 56% off those measured for the same bonds at surfaces, at interfaces and in films, mostly too large at charged defects and too small at neutral ones, and its shifts of guests were 89% off. That of Si–H in silicon had the wrong sign, and no metal's line was checked."], "members": [{"member": "Hf_Zr–N_O(-1)", "note": "The O is on or near a site of its own, 2.1 Å from the nearest part of the defect, and has 2 Zr at 2.05 to 2.14 Å and 1 Hf at 2.11 Å. The site of O that holds N is of kind 1 of 2, which has 4 Zr at 2.15 to 2.27 Å in the perfect crystal.", "r²SCAN": -0.29, "HSE06": -0.31, "PBEsol": -0.28}, {"member": "La_Zr–N_O(0)", "note": "The O is on or near a site of its own, 2.3 Å from the nearest part of the defect, and has 2 Zr at 1.99 to 2.10 Å and 1 La at 2.29 Å. The site of O that holds N is of kind 1 of 2, which has 4 Zr at 2.15 to 2.27 Å in the perfect crystal. Another O's initial-state shift in r²SCAN is the other way, +1.98 eV against this one's -0.41.", "r²SCAN": -0.41, "HSE06": -0.44, "PBEsol": -0.38}, {"member": "Mg_Zr–N_O(+3)", "note": "The O is on or near a site of its own, 1.3 Å from the nearest part of the defect, and has 1 N at 1.28 Å, 1 Mg at 2.24 Å and 2 Zr at 2.44 to 2.59 Å. The empty site of O is of kind 2 of 2, which has 3 Zr at 2.05 to 2.16 Å in the perfect crystal. With the hole the lowest empty level lies only 0.05 eV in r²SCAN and 0.05 eV in PBEsol above the highest filled one, at this k-point, and the far atoms feel only part of the charge that they do of a hole in the perfect crystal (70% in r²SCAN and 69% in PBEsol). So some charge may have fallen towards that hole, or another final state may lie close by, and this shift is less sure.", "r²SCAN": 4.45, "HSE06": 4.9, "PBEsol": 4.17}], "agreement": {"margin": 0.1, "all methods": {"on_each_member's_sign": {"agree": 3, "disagree": 0}, "on_each_pair's_order": {"agree": 2, "disagree": 0, "too_close_to_tell": 1}}, "HSE06 against r²SCAN": {"on_each_member's_sign": {"agree": 3, "disagree": 0}, "on_each_pair's_order": {"agree": 3, "disagree": 0}, "mean_difference": 0.133, "mean_absolute_difference_as_percent_of_the_mean_size": 9.7, "mean_absolute_difference_in_changes_between_members_as_percent_of_their_mean_size": 9.9}, "PBEsol against r²SCAN": {"on_each_member's_sign": {"agree": 3, "disagree": 0}, "on_each_pair's_order": {"agree": 2, "disagree": 0, "too_close_to_tell": 1}, "mean_difference": -0.08, "mean_absolute_difference_as_percent_of_the_mean_size": 6.2, "mean_absolute_difference_in_changes_between_members_as_percent_of_their_mean_size": 6.4}}}]}